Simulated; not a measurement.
{"series": "Adsorption of the methylaluminium chlorides on bare AlN(10-10), beyond DFT", "what_changes": "the number of Cl", "about": "These values are gathered from the members' own records, and the series may have further members that aren't given here. A pair of members is compared in the methods that have both. The methods disagree on it if two put it in opposite orders, each by more than any stated margin, and it's otherwise too close to tell if one is within that margin. Signs are counted likewise. A percentage is null where the mean size is within the margin. Agreement between methods doesn't show that they're right.", "quantities": [{"quantity": "adsorption energy, in eV", "methods_and_checks": ["Plane-wave PAW DFT, with one adsorbate in a periodic slab's cell. A learned potential proposed the poses, r²SCAN+rVV10 relaxed the best, and the other functionals took its lowest structure, which they relaxed again on metals and left as it was elsewhere, so another form may be lower in them. Each value is for the lowest structure found in which the adsorbate stays whole, counted from the clean slab and the free adsorbate, and is negative for binding. A member that reacted in every start, or in effect in its lowest structure, is missing. Reactions weren't searched for and no barrier was calculated, so a member with no remark on a lower product may be only metastable too. Members can also differ in their cell, as each one's coverage shows, and unlike surfaces in their slab's thickness and in how fully they're ended. The methods beyond DFT are single points on r²SCAN+rVV10's structures. The RPA takes the whole slab and PBEsol's orbitals, and rSE adds renormalised single excitations. A CCSD(T)-corrected value is RPA+rSE's on the slab, or failing that r²SCAN+rVV10's, plus CCSD(T)'s difference from it on a capped cluster."], "members": [{"member": "AlMe3", "note": "1.1 per nm²; Al bonded to the surface's N at 1.89 Å; counted from the monomer, though its vapour can be largely dimers; the search also met a lower product of a reaction, at -3.50 eV in r²SCAN+rVV10; in r²SCAN+rVV10 its class is unchecked against measurements; in RPA+rSE its class is unchecked against measurements", "RPA+rSE": -2.78, "RPA": -2.65, "r²SCAN+rVV10": -3.02, "rev-vdW-DF2": -2.71, "RPBE-D3": -2.7, "HSE06-D3": -3.25, "ωB97M-V": -3.05}, {"member": "AlMe2Cl", "note": "1.1 per nm²; Al bonded to the surface's N at 1.82 Å; counted from the monomer, though its vapour can be largely dimers; the search also met a lower product of a reaction, at -3.80 eV in r²SCAN+rVV10; in r²SCAN+rVV10 its class is unchecked against measurements; in RPA+rSE its class is unchecked against measurements", "RPA+rSE": -3.22, "RPA": -3.06, "r²SCAN+rVV10": -3.48, "rev-vdW-DF2": -3.13, "RPBE-D3": -3.1, "HSE06-D3": -3.73, "ωB97M-V": -3.51}, {"member": "AlCl3", "note": "1.1 per nm²; Al bonded to the surface's Al at 2.44 Å; counted from the monomer, though its vapour can be largely dimers; the search also met a lower product of a reaction, at -4.37 eV in r²SCAN+rVV10; in r²SCAN+rVV10 its class is unchecked against measurements; in RPA+rSE its class is unchecked against measurements", "RPA+rSE": -4.05, "RPA": -3.81, "r²SCAN+rVV10": -4.28, "rev-vdW-DF2": -3.97, "RPBE-D3": -3.9, "HSE06-D3": -4.66, "ωB97M-V": -4.4}], "agreement": {"margin": 0.05, "all methods": {"on_each_member's_sign": {"agree": 3, "disagree": 0}, "on_each_pair's_order": {"agree": 3, "disagree": 0}}, "RPA against RPA+rSE": {"on_each_member's_sign": {"agree": 3, "disagree": 0}, "on_each_pair's_order": {"agree": 3, "disagree": 0}, "mean_difference": 0.177, "mean_absolute_difference_as_percent_of_the_mean_size": 5.3, "mean_absolute_difference_in_changes_between_members_as_percent_of_their_mean_size": 8.7}, "r²SCAN+rVV10 against RPA+rSE": {"on_each_member's_sign": {"agree": 3, "disagree": 0}, "on_each_pair's_order": {"agree": 3, "disagree": 0}, "mean_difference": -0.243, "mean_absolute_difference_as_percent_of_the_mean_size": 7.3, "mean_absolute_difference_in_changes_between_members_as_percent_of_their_mean_size": 2.4}, "rev-vdW-DF2 against RPA+rSE": {"on_each_member's_sign": {"agree": 3, "disagree": 0}, "on_each_pair's_order": {"agree": 3, "disagree": 0}, "mean_difference": 0.08, "mean_absolute_difference_as_percent_of_the_mean_size": 2.4, "mean_absolute_difference_in_changes_between_members_as_percent_of_their_mean_size": 1.6}, "RPBE-D3 against RPA+rSE": {"on_each_member's_sign": {"agree": 3, "disagree": 0}, "on_each_pair's_order": {"agree": 3, "disagree": 0}, "mean_difference": 0.117, "mean_absolute_difference_as_percent_of_the_mean_size": 3.5, "mean_absolute_difference_in_changes_between_members_as_percent_of_their_mean_size": 5.5}, "HSE06-D3 against RPA+rSE": {"on_each_member's_sign": {"agree": 3, "disagree": 0}, "on_each_pair's_order": {"agree": 3, "disagree": 0}, "mean_difference": -0.53, "mean_absolute_difference_as_percent_of_the_mean_size": 15.8, "mean_absolute_difference_in_changes_between_members_as_percent_of_their_mean_size": 11.0}, "ωB97M-V against RPA+rSE": {"on_each_member's_sign": {"agree": 3, "disagree": 0}, "on_each_pair's_order": {"agree": 3, "disagree": 0}, "mean_difference": -0.303, "mean_absolute_difference_as_percent_of_the_mean_size": 9.1, "mean_absolute_difference_in_changes_between_members_as_percent_of_their_mean_size": 6.3}}}]}